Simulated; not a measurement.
{"material": "Pbcn ZnTa₂O₆(010) on P6₃mc MgTe(10-10)", "family": "junctions of semiconductors and insulators", "design": {"substrate": "MgTe", "film": "ZnTa2O6", "fit": 1}, "method": "Our DFT code. r²SCAN+rVV10 with PAW at 480 eV and a dipole correction, on two stoichiometric slabs that meet at one interface, in vacuum. A metal's slab is about 12 Å thick, and another's about 18 to 22 Å, or less in the densest crystals. The learned potential PET-MAD, with D3, thins the strained film, relaxes each slab's far face, and searches the placings of a few stored endings. It moves a magnetic metal, and some other magnets, only as a whole, and those thin as a usual metal does. For up to three pairs of endings, DFT then relaxes up to 6 Å on each side of the interface, with the rest of the film rigid, and the same atoms of each slab alone. The values are those of the pair with the highest work of separation less the cost of its two cuts, which is the potential's less what the bare slabs gain in DFT. Band edges are the unstrained bulk crystals' in HSE06, plus spin–orbit shifts from r²SCAN in VASP where an element is as heavy as Cu (in a magnet, only with Se, Br, Te or I). They are lined up by the atoms' potentials in each slab's middle, and followed to the interface along any field there. Where a metal's carriers enter r²SCAN's own bands, they are read just behind the relaxed atoms. The crystals were relaxed once beforehand in VASP's r²SCAN+rVV10, and PET-MAD ranked their faces.", "check_against_measurements": {"summary": "The valence offsets were compared with published measurements on 103 pairs, whatever face was measured, and the conduction offsets on 40, many of them derived from measured gaps. They were 0.91 and 0.93 eV off (root mean square). Half of the valence offsets were within 0.38 eV, but 19 missed by over 1 eV, and the worst by 3.9 eV. Sorted afterwards, those with a face that is said to be made neutral by a partly filled plane, or with a warning of a field, did no better than predicting no change, and those with a gap of over 6 eV were about 1.2 eV off. The work and the dipole are unchecked. About a fifth of the library was added after this comparison: most of its magnets, ordered alloys and semimetals, every crystal of over 24 atoms, and those with Pr, Nd or a noble gas.", "properties": {"valence offset": {"bar": "missed, with a mean error in a change of 0.92 eV, against a bar of 0.35 and 1.76 for predicting no change", "least_change_taken_as_resolved": "0.95 eV"}, "conduction offset": {"bar": "missed, with a mean error in a change of 0.70 eV, against a bar of 0.35 and 1.42 for predicting no change", "least_change_taken_as_resolved": "0.95 eV"}}}, "no_result": "The band edges of bulk ZnTa₂O₆ couldn't be calculated, so no DFT was run on the interface. The electrons did not reach self-consistency.", "run_times": ["r²SCAN+rVV10 potentials and edges of a bulk crystal in our DFT code, 2 runs (4 to 36 atoms): 13 to 16 s each on 16 vCPUs (AMD EPYC, Intel Xeon).", "HSE06 band edges of a bulk crystal in our DFT code (4 atoms): 11 s on 16 vCPUs (AMD EPYC).", "HSE06 band edges of a bulk crystal in our DFT code (36 atoms): 21 s on 60 vCPUs (AMD EPYC).", "structure search with the learned potential PET-MAD and D3 (202 atoms): 341 s on 16 vCPUs (Intel Xeon)."]}